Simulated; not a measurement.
{"formula": "Ti3Fe3Ge2Si", "space_group": "P-62m", "property": "magnetic ground state among collinear orders", "method": {"name": "r²SCAN", "program": "dft", "known_error": "On metals of V to Ni other than oxides and halides in our tests, it told rightly whether a magnet has a net moment or is an antiferromagnet in 82 of 96, made strong magnets' net moments 14% too large on average, and gave moments to 13 of 22 that have no magnetic order. Its competing phases and elements may have used any of our builds. Put on one zero, their energies agreed within 0.13 meV per atom in nine of ten, but about one magnetic run in fifty ended in another state."}, "notes": ["The moments are spins alone, and a site's is that within a sphere whose radius is about 0.4 of its atom's shortest bond.", "Plain r²SCAN's moments in the antiferromagnetic metals that we tested were about right where the measured ones are large, but 1 to 2 μB too high where those are about 2 μB or less. Plain r²SCAN also gives moments, small or large, to many metals that have no magnetic order."], "caution": "Some of these results are doubtful; see the notes after them.", "values": {"magnetic_order": "antiferromagnetic", "kind_of_order_is_decided_in_this_method": true, "net_moment_μB_per_formula_unit": 0.0, "site_moments_μB": {"Ti": [0.1, -0.1, 0.04, -0.04], "Fe": [2.12, -2.12, 1.97, -1.97]}, "list_of_orders": [{"order": "the ground state's order (spins opposed in 2/3 of the Fe–Fe pairs at 2.84 Å, none at 3.39 Å, 2/3 at 4.30 Å and 2/3 at 6.52 Å)", "energy_meV_per_magnetic_atom": -104}, {"order": "spins opposed in 2/3 of the Fe–Fe pairs at 2.84 Å, none at 3.39 Å, 2/3 at 4.30 Å and none at 6.52 Å", "energy_meV_per_magnetic_atom": -98}, {"order": "spins opposed in 2/3 of the Fe–Fe pairs at 2.84 Å, none at 3.39 Å, 1/3 at 4.30 Å and 2/3 at 6.52 Å", "energy_meV_per_magnetic_atom": -77}, {"order": "spins opposed in none of the Fe–Fe pairs at 2.84 Å, none at 3.39 Å, 2/3 at 4.30 Å and 2/3 at 6.52 Å", "energy_meV_per_magnetic_atom": -70}, {"order": "parallel spins", "energy_meV_per_magnetic_atom": 0}]}, "structure": {"cell": {"a": 6.494, "c": 3.376}, "sites": [["Ti", "3f", 0.4037, 0, 0], ["Fe", "3g", 0.751, 0, 0.5], ["Ge", "2d", "1/3", "2/3", 0.5], ["Si", "1a", 0, 0, 0]], "relaxed_in": "r²SCAN", "starting_structure": "a guess, made by putting other elements into another crystal's structure, and relaxing or resizing it with learned potentials"}, "ground_state": {"method": "r²SCAN", "program": "dft", "energy_above_hull_meV_per_atom": 0}, "notes_on_the_results": {"notes": ["By their coarse meshes of k-points, the list's energies can be several meV off.", "Spins are opposed in 2/3 of the Fe–Fe pairs at 2.80 Å and in none at 3.38 Å. The spins form alternating (100) layers, 1.4 to 2.8 Å apart.", "This is the lowest state found from 16 collinear starts. The list's distances and energies, per Fe, are from rougher runs with fewer k-points, on the structure to which parallel spins first relaxed. With the two compared states relaxed and with the full k-points, this state lies 99 meV per Fe below parallel spins. The list leaves out further states, from −52 up.", "Parallel spins gain 10.1 meV per Fe by a distortion that changes the crystal's symmetry, to which an opposed order led, and the comparison allows for that.", "In its magnetic order, a distortion strains the crystal by up to 0.4% and shifts atoms by up to 0.01 Å, which is averaged out in the structure that is given."]}}